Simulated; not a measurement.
{"property": "how strain changes a point defect's energies", "host": "monoclinic HfO2", "formula": "HfO2", "defect": "Li on a site of Hf", "symbol": "Li_Hf", "method": "Plane-wave PAW DFT, in a supercell of 144 sites with one k-point away from Γ, Gaussian smearing of 0.01 eV and no symmetry, at 0 K and without vibrations, dispersion or spin–orbit coupling. Each charge starts from its own lowest site, structure and spin, which a search of many sites, rebonded shapes and random moves had found in r²SCAN and HSE06, without strain. HSE06 relaxed the atoms to 0.005 eV/Å without strain, and to 0.01 at each strain of the series. DD-r²SCAN and r²SCAN each moved the atoms again, without strain. Each method has its own lattice and elastic constants, and its cutoff's middle is 510 eV in HSE06, 570 eV in DD-r²SCAN and 570 eV in r²SCAN. DD-r²SCAN is a dielectric-dependent global hybrid on r²SCAN, whose 22.0% of exact exchange is the inverse of r²SCAN's optical permittivity. Each relaxed cell was searched for lower electronic states. A strained one starts from the unstrained structure and magnetic order, so another form may come lower under strain. Dipoles come from the stress less the perfect supercell's, averaged over the defect's own symmetry. Charged formation energies have Kumagai and Oba's correction, with r²SCAN's static permittivity and its slope in the strain. Their dipoles take the band edge's own slope, in place of the program's estimated offset.", "known_error": "Against measurements, and as a share of their mean size, HSE06 missed the volumes of 12 dopants in Si, Ge, GaAs and diamond by 20% on average, the pressure shifts of 16 levels in Si, Ge, GaAs and InP by 19%, and the traceless dipoles of 6 defects in Si and diamond by 26%, with every clear sign right. Most of those levels' shifts are largely the band's own. No other host was checked, and so no oxide or nitride.", "definitions": "Strain and stress are positive in tension. The conventional cell's a lies along x and its b in the plane of x and y, and tensors are listed as xx, yy, zz, yz, xz and xy. The elastic dipole is minus the formation energy's slope in the strain, with the atoms' chemical potentials fixed. The relaxation volume is that energy's slope in the pressure, where 1 Å³ is 6.24 meV/GPa. It's the crystal's change of volume at a fixed number of sites. An atom's listed neighbours are only its nearest, and may leave out bonds that are over about a tenth longer. A charged defect's values depend on where its electrons go, and have the Fermi level tied to the valence band's top unless they name the conduction band. Where a strain splits either edge, dipoles and slopes take its mean, while the series takes the highest valence state and the lowest conduction one. Under biaxial strain the crystal is a film on the named plane with a free face, and under uniaxial stress a bar along the named direction with free sides, both by linear elasticity. The values hold only for the printed form and its copies under the host's symmetry. Any form on an unlike site or along an unlike bond wasn't strained, though it can lie close in energy and have slopes of the other sign.", "notes": ["By the search it can also take the charge 0, +1 and +2, at which it wasn't strained."], "host_crystal": {"space_group": "P2_1/c", "a_b_c_Å": {"HSE06": [5.127, 5.174, 5.302], "DD-r²SCAN": [5.102, 5.164, 5.274], "r²SCAN": [5.113, 5.182, 5.295]}, "β_in_HSE06_degrees": 99.6, "volume_per_atom_Å3": {"HSE06": 11.56, "DD-r²SCAN": 11.42, "r²SCAN": 11.53}, "bulk_modulus_GPa": {"HSE06": 209, "DD-r²SCAN": 202, "r²SCAN": 195}, "elastic_constants_in_HSE06_GPa": {"C11": 358, "C12": 180, "C13": 107, "C15": 45, "C22": 421, "C23": 174, "C25": -9, "C33": 305, "C35": 2, "C44": 97, "C46": -11, "C55": 101, "C66": 141}, "band_gap_eV": {"HSE06": 5.72, "DD-r²SCAN": 6.59, "r²SCAN": 4.59}, "gap_under_pressure_meV_per_GPa": {"HSE06": 0.4, "DD-r²SCAN": 7.8, "r²SCAN": 5.4}, "dipole_to_add_per_unit_charge_for_the_conduction_band_in_HSE06_eV": [0.9, 1.7, -2.1, 0.0, -2.7, 0.0]}, "states": [{"charge": -1, "net_spin_μB": 0, "structure_in_HSE06": {"point_group_within_0.1_Å": "1", "in_words": "One Li has 5 O at 1.92 to 2.30 Å, and lies 0.38 Å from a site of Hf, which in the perfect crystal has 7 neighbours at a mean 2.15 Å. The host's other largest moves are O by 0.80 Å, O by 0.65 Å and O by 0.31 Å.", "nearest_atoms_Å": ["Li 0.00 0.00 0.00", "O 1.68 0.83 0.43", "O -0.80 1.17 -1.42", "O 1.05 -1.80 0.14", "O -1.27 1.24 1.31", "O 0.94 -1.43 1.54", "O 0.32 -1.68 4.34"]}, "Bader_charges_and_volumes_in_HSE06": "Li +0.91 e and 3.2 Å³; the perfect host's Hf +2.77 e and 9.8 Å³; the perfect host's O -1.39 e and 12.5 Å³", "elastic_dipole_eV": {"HSE06": [7.9, -4.9, -1.3, -1.1, 3.3, 3.2], "DD-r²SCAN": [9.4, -5.6, 1.6, -1.3, 2.6, 3.2], "r²SCAN": [8.8, -5.1, 1.0, -1.2, 2.8, 3.1]}, "relaxation_volume_Å3": {"HSE06": 1.1, "DD-r²SCAN": 3.1, "r²SCAN": 2.7}, "relaxation_volume_with_the_Fermi_level_at_the_conduction_band_Å3": {"HSE06": 1.0, "DD-r²SCAN": 1.8, "r²SCAN": 1.8}, "slopes_of_the_formation_energy": {"meV_per_%_of_biaxial_strain": {"(0 0 1)": {"HSE06": -30, "DD-r²SCAN": -15, "r²SCAN": -19}}, "meV_per_%_of_strain_under_uniaxial_stress": {"[1 0 0]": {"HSE06": -83, "DD-r²SCAN": -102, "r²SCAN": -93}}}}, {"charge": -3, "net_spin_μB": 0, "structure_in_HSE06": {"point_group_within_0.1_Å": "1", "in_words": "One Li has 3 O at 1.92 to 2.12 Å, and lies 0.26 Å from a site of Hf, which in the perfect crystal has 7 neighbours at a mean 2.15 Å.", "nearest_atoms_Å": ["Li 0.00 0.00 0.00", "O 1.55 1.10 0.26", "O 0.93 -1.57 -0.79", "O 0.50 -0.70 1.94"]}, "Bader_charges_and_volumes_in_HSE06": "Li +0.91 e and 3.3 Å³", "elastic_dipole_eV": {"HSE06": [15.2, 2.7, 1.4, -0.2, -0.9, -0.2], "DD-r²SCAN": [16.4, 1.9, 4.4, -0.3, -1.4, -0.1], "r²SCAN": [15.2, 1.6, 3.3, -0.2, -1.0, -0.1]}, "relaxation_volume_Å3": {"HSE06": 5.6, "DD-r²SCAN": 7.7, "r²SCAN": 6.9}, "relaxation_volume_with_the_Fermi_level_at_the_conduction_band_Å3": {"HSE06": 5.4, "DD-r²SCAN": 3.9, "r²SCAN": 4.3}, "slopes_of_the_formation_energy": {"meV_per_%_of_biaxial_strain": {"(0 0 1)": {"HSE06": -169, "DD-r²SCAN": -145, "r²SCAN": -140}}, "meV_per_%_of_strain_under_uniaxial_stress": {"[1 0 0]": {"HSE06": -144, "DD-r²SCAN": -161, "r²SCAN": -149}}}}], "levels": [{"transition": "(-1/-3)", "above_the_valence_band_eV": {"HSE06": 1.72, "DD-r²SCAN": 2.09, "r²SCAN": 0.86}, "growth_of_its_distance_from_the_valence_band_meV_per_GPa": {"HSE06": 14, "DD-r²SCAN": 14, "r²SCAN": 13}, "growth_of_its_distance_from_the_conduction_band_meV_per_GPa": {"HSE06": -14, "DD-r²SCAN": -7, "r²SCAN": -8}}], "agreement_of_the_methods": "Each of the defect's volumes and slopes has 3 methods. Of the 10 that aren't close to zero, they agree on every sign, and their range is a median 27% of the largest size. They agree on the order of the charges' volumes.", "series_in_HSE06": {"hydrostatic_pressure": {"volume_change_%": [-1.5, 0.0, 1.5], "pressure_GPa": [3.05, 0.0, -3.16], "band_gap_eV": [5.732, 5.718, 5.723], "charge_-1": {"change_in_formation_energy_meV": [41, 0, -7], "mean_distance_from_Li_to_its_3_nearest_O_Å": [2.0, 2.007, 2.015]}, "charge_-3": {"change_in_formation_energy_meV": [130, 0, -98], "mean_distance_from_Li_to_its_3_nearest_O_Å": [2.025, 2.011, 2.003]}, "(-1/-3)_above_the_valence_band_eV": [1.766, 1.722, 1.676]}, "biaxial_strain_on_(0 0 1)": {"strain_%": [-2.0, -1.0, 0.0, 1.0, 2.0], "stress_GPa": [-8.91, -4.41, 0.0, 4.24, 8.28], "volume_change_per_unit_strain": 1.08, "band_gap_eV": [5.882, 5.782, 5.718, 5.67, 5.63], "rise_of_the_valence_top_beyond_its_mean_slope_meV": [-37, -8, 0, -7, -28], "charge_-1": {"change_in_formation_energy_meV": [10, 16, 0, -44, -119], "mean_distance_from_Li_to_its_3_nearest_O_Å": [1.958, 1.981, 2.007, 2.034, 2.065]}, "charge_-3": {"change_in_formation_energy_meV": [369, 174, 0, -167, -331], "mean_distance_from_Li_to_its_3_nearest_O_Å": [1.993, 2.003, 2.011, 2.013, 2.014]}, "(-1/-3)_above_the_valence_band_eV": [1.901, 1.801, 1.722, 1.661, 1.616]}, "uniaxial_stress_along_[1 0 0]": {"strain_%": [-1.0, 0.0, 1.0], "stress_GPa": [-2.48, 0.0, 2.59], "volume_change_per_unit_strain": 0.49, "band_gap_eV": [5.737, 5.718, 5.7], "charge_-1": {"change_in_formation_energy_meV": [83, 0, -82], "mean_distance_from_Li_to_its_3_nearest_O_Å": [2.005, 2.007, 2.009]}, "charge_-3": {"change_in_formation_energy_meV": [144, 0, -147], "mean_distance_from_Li_to_its_3_nearest_O_Å": [2.019, 2.011, 2.006]}, "(-1/-3)_above_the_valence_band_eV": [1.752, 1.722, 1.689]}}, "run_times": ["HSE06 relaxation and search for lower states of the perfect supercell, in the DFT code (144 atoms): 42 s on one H200.", "HSE06 relaxation and search for lower states, in the DFT code, 2 runs (144 atoms): 39 to 52 s each on one H200.", "HSE06 relaxations and searches for lower states under strain of the perfect supercell, in the DFT code, 2 runs (144 atoms): 76 to 92 s each on one H200.", "HSE06 relaxations and searches for lower states under strain of the perfect supercell, in the DFT code (144 atoms): 138 s on one H100.", "HSE06 relaxations and searches for lower states under strain, in the DFT code, 2 runs (144 atoms): 257 to 272 s each on one H200.", "DD-r²SCAN relaxation and search for lower states of the perfect supercell, in the DFT code (144 atoms): 56 s on one H200.", "DD-r²SCAN relaxation and search for lower states, in the DFT code, 2 runs (144 atoms): 55 to 65 s each on one H200.", "r²SCAN relaxation and search for lower states of the perfect supercell, in the DFT code (144 atoms): 178 s on 16 vCPUs (AMD EPYC).", "r²SCAN relaxation and search for lower states, in the DFT code, 2 runs (144 atoms): 228 to 239 s each on 16 vCPUs (AMD EPYC)."]}